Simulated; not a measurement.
{"property": "nucleation of a metal on a surface: a small cluster, flat against heaped", "metal": "In", "atoms": 3, "substrate": "Cu(100)", "series": ["In clusters on Cu(100), by the number of atoms", "Clusters of 3 atoms on Cu(100), by the metal", "Clusters of 3 In atoms, by the substrate"], "slab": "The slab was cut from the bulk crystal, and its lowest 32 atoms are held. Its cell has 80 atoms.", "method": "Plane-wave PAW DFT, with a dipole correction, a 3×3 k-mesh and 0.15 eV of Gaussian smearing, from which the energies are extrapolated to none. r²SCAN+rVV10 (cutoff 450 eV) chose the structures. RPBE (420 eV) and PBEsol (420 eV) relaxed those again wherever they give a value, with no wider search. Each of these has its own lattice constant. In the DFT code each final energy had a search for lower electronic states with collinear spins, which doesn't try every magnetic order. There is no spin–orbit, zero-point or thermal term, and no vibrations were calculated. The free atom is in each method's lowest state, which needn't be the real atom's.", "search": "The learned potentials PET-MAD-S v1.6.0 and PET-OMat-S v1.0.0 (with D3) relaxed 200 random, grown and altered starts, and any that split or came within 4.3 Å of its periodic image was dropped. r²SCAN+rVV10 at 450 eV on a 2×2 k-mesh shifted off Γ began to relax 7 of their low structures, and went on with 4, of which 2 had the full settings. A potential also chose some of the relaxations' steps, but every structure here ends on DFT's own forces (at most 0.06 eV/Å, or 0.08 in the other relaxed methods).", "definitions": "A cluster is heaped if an atom sits on top of others, or stands over 1.2 Å above one and clearly further from the slab, so an upright one counts. Any other is called flat, and can be tilted, puckered or even three-dimensional. Either may be a saddle. One under which a bond of the slab has parted counts apart, as reacted. Reactions, alloying and defects weren't searched for. But for their difference, the energies are of the lower of flat and heaped, and a positive binding is a gain.", "known_errors": "This method missed our own marks against measurements. In r²SCAN+rVV10, dimers' binding on metals had a median error of 47% (0.09 eV; always guessing the measured median gives 34%), too strong in 6 of 14, with the right sign in 10 of 11 changes over 0.1 eV. Lone atoms' binding, nearly all on metals, had a median error of 26% (0.53 eV; always guessing the measured median gives 15%), too strong in 21 of 26, with the right sign in 48 of 62 changes over 0.1 eV. Whether the flat cluster of six is the lower gave the observed wetting in 50 of 59 pairs, and wrongly said 'wets' in 9 and 'does not wet' in 0, while guessing that metals alone are wetted gets 50. No nitride, silica or passivated face was among these. A search of twice the effort from another seed, on 25 random pairs of this sort, ended over 0.1 eV lower for 8 of 129 structures and as much higher for 1 (by at most 1.2 eV, or 11% of that one's binding against free atoms). It found 6 forms that the first hadn't, and missed 3. With a denser mesh (and a metal one layer thicker) or a wider sheet, the binding per atom of 12 clusters of four against free atoms moved by at most 0.09 eV (2%). Heaped less flat moved by at most 0.11 eV (10% of its mean size), but for one case whose new search missed the lowest heap, by 2.0 eV.", "energies_eV": {"binding per atom, against lone adatoms": {"r²SCAN+rVV10": 0.02, "RPBE": -0.01, "PBEsol": 0.02}, "binding of the last atom, against a lone adatom": {"r²SCAN+rVV10": 0.03, "RPBE": -0.03, "PBEsol": 0.03}, "binding per atom, against free atoms": {"r²SCAN+rVV10": 3.15, "RPBE": 2.28, "PBEsol": 3.15}}, "agreement_on_the_sign": {"binding per atom, against lone adatoms": "too close to tell, as a value is within 0.04 eV of zero"}, "forms_not_found": {"heaped": "Of the heaped structures that r²SCAN+rVV10 followed, 1 became flat."}, "structures_in_r²SCAN+rVV10": {"surface_cell_ang": [[10.07, 0.0], [0.0, 10.07]], "flat": {"shape": "planar", "raised_atoms": 0, "distances_between_neighbours_ang": [3.49, 3.49], "each_atom's_nearest_in_the_slab_ang": ["Cu 2.68, Cu 2.69, Cu 2.70, Cu 2.70", "Cu 2.68, Cu 2.68, Cu 2.70, Cu 2.70", "Cu 2.68, Cu 2.69, Cu 2.70, Cu 2.70"], "heights_over_the_clean_slab's_highest_atom_but_H_ang": [2.02, 2.02, 2.02], "largest_move_of_a_slab_atom_but_H_ang": 0.05, "bader_charge_e": 0.8, "atoms'_Hirshfeld_moments_muB": [0.0, 0.0, 0.0], "moment_of_the_cell_muB": 0.0, "work_function_eV": 4.32, "binding_within_the_cluster_lifted_off_and_frozen_eV": 2.4, "binding_of_that_frozen_cluster_to_the_slab_eV": 7.04, "distance_to_its_periodic_image_ang": 5.1, "atoms_from_its_middle_ang": ["In -2.49 -0.81 0.00", "In 0.00 1.63 0.00", "In 2.49 -0.81 0.00"], "nearest_slab_atoms_ang": ["Cu 1.27 0.42 -2.04", "Cu -1.27 0.42 -2.04", "Cu -3.79 -2.10 -1.97", "Cu 3.79 -2.10 -1.97", "Cu 1.25 -2.12 -2.00", "Cu -1.24 -2.12 -2.00", "Cu 3.80 0.44 -2.00", "Cu -3.80 0.44 -2.00", "Cu -1.27 2.95 -1.98", "Cu 1.27 2.96 -1.98"]}}, "lone_adatom": {"binding_against_the_free_atom_eV": {"r²SCAN+rVV10": 3.13, "RPBE": 2.29, "PBEsol": 3.13}, "in_r²SCAN+rVV10": {"each_atom's_nearest_in_the_slab_ang": ["Cu 2.66, Cu 2.66, Cu 2.66, Cu 2.66"], "heights_over_the_clean_slab's_highest_atom_but_H_ang": [1.97], "largest_move_of_a_slab_atom_but_H_ang": 0.04, "bader_charge_e": 0.32, "atoms'_Hirshfeld_moments_muB": [0.0], "moment_of_the_cell_muB": 0.0, "work_function_eV": 4.42}}, "free_atom's_unpaired_electrons": {"r²SCAN+rVV10": 1.0, "RPBE": 1.0, "PBEsol": 1.0}, "clean_slab_in_r²SCAN+rVV10": {"work_function_eV": 4.6}, "other_runs": "Those of the lone adatom, the clean slab and the other references are in this pair's record of two atoms, and each smaller cluster's in its own.", "run_times": ["search for a cluster's structures on the learned potential PET-MAD-S v1.6.0 (83 atoms): 570 s on 8 vCPUs (AMD EPYC).", "search for a cluster's structures on the learned potential PET-OMat-S v1.0.0 (83 atoms): 285 s on 8 vCPUs (AMD EPYC).", "r²SCAN+rVV10 points of a first look at a cluster (first steps chosen on PET-MAD-S v1.6.0, corrected to them), in the DFT code, 3 runs (83 atoms): 121 to 261 s each on 8 vCPUs (Intel Xeon).", "r²SCAN+rVV10 points of a first look at a cluster (first steps chosen on PET-OMat-S v1.0.0, corrected to them), in the DFT code, 4 runs (83 atoms): 106 to 207 s each on 8 vCPUs (AMD EPYC 9755, Intel Xeon).", "r²SCAN+rVV10 points that relax a cluster (first steps chosen on PET-OMat-S v1.0.0, corrected to them), in the DFT code (83 atoms): 313 s on 8 vCPUs (Intel Xeon).", "r²SCAN+rVV10 points that relax a cluster, with the search for lower states (first steps chosen on PET-MAD-S v1.6.0, corrected to them), in the DFT code, 2 runs (83 atoms): 726 to 898 s each on 16 vCPUs (AMD EPYC, Intel Xeon 6975P-C).", "RPBE points that relax a cluster, with the search for lower states (first steps chosen on PET-MAD-S v1.6.0, corrected to them), in the DFT code (83 atoms): 653 s on 16 vCPUs (Intel Xeon).", "PBEsol points that relax a cluster, with the search for lower states (first steps chosen on PET-MAD-S v1.6.0, corrected to them), in the DFT code (83 atoms): 273 s on 16 vCPUs (AMD EPYC).", "r²SCAN+rVV10 single points of a cluster lifted off its slab, with the search for lower states, in the DFT code (3 atoms): 112 s on 8 vCPUs (Intel Xeon)."]}